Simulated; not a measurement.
{"series": "Ordered monolayers: R = butyl; α-cristobalite SiO₂(101) with 4.9 single silanols per nm²; 2.45 molecules per nm²", "what_changes": "the head", "about": "These values are gathered from the members' own records, and the series may have further members that aren't given here. A pair of members is compared in the methods that have both. The methods disagree on it if two put it in opposite orders, each by more than any stated margin, and it's otherwise too close to tell if one is within that margin. Signs are counted likewise. A percentage is null where the mean size is within the margin. Agreement between methods doesn't show that they're right.", "quantities": [{"quantity": "the energy of the equation, per molecule, in eV", "methods_and_checks": ["Plane-wave PAW DFT in VASP 6.6.1, at 0 K with no vibrations. rev-vdW-DF2 relaxed the structures, and r²SCAN+rVV10, optB88-vdW and BEEF-vdW are single points on those. These calculations missed our marks against measured monolayers, as their changes of work function are off by 69 to 87%, mostly too negative, and their energies are unchecked. A second, harder search of 55 random layers found a packing over 0.1 eV lower for 3 of them, by up to 0.3 eV (16%). It moved their changes of work function, which depend strongly on the packing, by about 0.14 eV (12%) on average, and by up to 1.6 eV."], "members": [{"member": "O–H* + R–Si(OH)₃ → O–Si(OH)₂R* + H₂O", "rev-vdW-DF2": -1.08, "r²SCAN+rVV10": -1.12, "optB88-vdW": -1.3, "BEEF-vdW": -0.9}, {"member": "O–H* + R–SiMe₂(NMe₂) → O–SiMe₂R* + HNMe₂", "rev-vdW-DF2": -1.04, "r²SCAN+rVV10": -1.11, "optB88-vdW": -1.3, "BEEF-vdW": -1.07}], "agreement": {"margin": 0.1, "all methods": {"on_each_member's_sign": {"agree": 2, "disagree": 0}, "on_each_pair's_order": {"agree": 0, "disagree": 0, "too_close_to_tell": 1}}, "r²SCAN+rVV10 against rev-vdW-DF2": {"on_each_member's_sign": {"agree": 2, "disagree": 0}, "on_each_pair's_order": {"agree": 0, "disagree": 0, "too_close_to_tell": 1}, "mean_difference": -0.055, "mean_absolute_difference_as_percent_of_the_mean_size": 5.2, "mean_absolute_difference_in_changes_between_members_as_percent_of_their_mean_size": null}, "optB88-vdW against rev-vdW-DF2": {"on_each_member's_sign": {"agree": 2, "disagree": 0}, "on_each_pair's_order": {"agree": 0, "disagree": 0, "too_close_to_tell": 1}, "mean_difference": -0.24, "mean_absolute_difference_as_percent_of_the_mean_size": 22.6, "mean_absolute_difference_in_changes_between_members_as_percent_of_their_mean_size": null}, "BEEF-vdW against rev-vdW-DF2": {"on_each_member's_sign": {"agree": 2, "disagree": 0}, "on_each_pair's_order": {"agree": 0, "disagree": 0, "too_close_to_tell": 1}, "mean_difference": 0.075, "mean_absolute_difference_as_percent_of_the_mean_size": 9.9, "mean_absolute_difference_in_changes_between_members_as_percent_of_their_mean_size": null}}}, {"quantity": "the change of work function, in eV", "methods_and_checks": ["Plane-wave PAW DFT in VASP 6.6.1, at 0 K with no vibrations. rev-vdW-DF2 relaxed the structures, and r²SCAN+rVV10, optB88-vdW and BEEF-vdW are single points on those. These calculations missed our marks against measured monolayers, as their changes of work function are off by 69 to 87%, mostly too negative, and their energies are unchecked. A second, harder search of 55 random layers found a packing over 0.1 eV lower for 3 of them, by up to 0.3 eV (16%). It moved their changes of work function, which depend strongly on the packing, by about 0.14 eV (12%) on average, and by up to 1.6 eV."], "members": [{"member": "O–H* + R–Si(OH)₃ → O–Si(OH)₂R* + H₂O", "rev-vdW-DF2": -0.03, "r²SCAN+rVV10": -0.01, "optB88-vdW": -0.03, "BEEF-vdW": -0.04}, {"member": "O–H* + R–SiMe₂(NMe₂) → O–SiMe₂R* + HNMe₂", "rev-vdW-DF2": -0.75, "r²SCAN+rVV10": -0.74, "optB88-vdW": -0.75, "BEEF-vdW": -0.74}], "agreement": {"margin": 0.3, "all methods": {"on_each_member's_sign": {"agree": 1, "disagree": 0, "too_close_to_tell": 1}, "on_each_pair's_order": {"agree": 1, "disagree": 0}}, "r²SCAN+rVV10 against rev-vdW-DF2": {"on_each_member's_sign": {"agree": 1, "disagree": 0, "too_close_to_tell": 1}, "on_each_pair's_order": {"agree": 1, "disagree": 0}, "mean_difference": 0.015, "mean_absolute_difference_as_percent_of_the_mean_size": 3.8, "mean_absolute_difference_in_changes_between_members_as_percent_of_their_mean_size": 1.4}, "optB88-vdW against rev-vdW-DF2": {"on_each_member's_sign": {"agree": 1, "disagree": 0, "too_close_to_tell": 1}, "on_each_pair's_order": {"agree": 1, "disagree": 0}, "mean_difference": 0.0, "mean_absolute_difference_as_percent_of_the_mean_size": 0.0, "mean_absolute_difference_in_changes_between_members_as_percent_of_their_mean_size": 0.0}, "BEEF-vdW against rev-vdW-DF2": {"on_each_member's_sign": {"agree": 1, "disagree": 0, "too_close_to_tell": 1}, "on_each_pair's_order": {"agree": 1, "disagree": 0}, "mean_difference": 0.0, "mean_absolute_difference_as_percent_of_the_mean_size": 2.6, "mean_absolute_difference_in_changes_between_members_as_percent_of_their_mean_size": 2.8}}}]}